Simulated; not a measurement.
{"formula": "Ce3NiSiS7", "space_group": "P6_3", "property": "orbital make-up of the electronic states", "method": {"name": "r²SCAN, with Löwdin's projections of the states", "program": "our DFT code", "known_error": "In our tests on 61 crystals, our DFT code and VASP agreed within 0.05 eV on a centre and 1 point on a share nine times in ten, but another choice of orbitals often changes a share by 10 to 60% of itself, and typically moves a centre by 0.1 eV, or by 0.3 for an early metal's d and 0.7 for a metal's p."}, "notes": ["Our DFT code projects the states on free atoms' orbitals, made orthogonal by Löwdin's method, and our own script averages over energy, so counts and shares are approximate.", "A shell's centre is the mean energy of the middle 80% of its filled states, over all its element's atoms, and its marks are the means around their 10% and 90% points. Its count includes its share of the bonds, so a formally empty shell has one too.", "Energies are from the Fermi level, and states are counted down to −12 eV, or −17 for Ce 5d, Si 3p and S 3p. A shell may have gaps between its marks, so its centre is a mean and needn't be a level. Weight in a distant band can pull a mark far out, and the centre too.", "Densities of states are of both spins, and are converged to about 5%, except beside narrow peaks and in dips. Those at the Fermi level are averaged over about 0.1 eV, so beside a steep edge they take in its tail.", "The rest of the states lies in shells that aren't named, such as most elements' outer s, or in no orbital, as between the atoms. Most metals' empty p shells aren't projected on, so their neighbours' counts and shares take in part of that weight.", "The d shell of Ce is wide enough to take in part of the neighbours' states, so its weight in the filled states and at the Fermi level can be too high.", "These states are calculated without spin–orbit coupling, which would split Ce 4f.", "The remaining notes are on the crystal's structure and ground state.", "r²SCAN leaves the 4f electron of trivalent Ce at the Fermi level, which can make an insulator a metal. A partly filled 4f shell has several states in r²SCAN, and a calculation can end in one that is up to 0.1 eV per atom above the lowest.", "Without a U, r²SCAN can turn an insulating sulfide or selenide with moments into a metal, as r²SCAN did GaV₄S₈ in our tests, though most such metals had no gap in HSE06 either.", "r²SCAN can give a metal moments that are too large, or that the real one lacks, and can choose the wrong order."], "caution": "The crystal's structure or ground state is in some doubt; see the notes after the results.", "values": {"filled_shells": {"Ce 5d": {"electrons_per_atom": 1.8, "centre_eV": null, "lower_mark_eV": null, "upper_mark_eV": -1.4}, "Ce 4f": {"electrons_per_atom": 1.2, "centre_eV": -0.54, "lower_mark_eV": -2.9, "upper_mark_eV": -0.1}, "Ni 3d": {"electrons_per_atom": 8.8, "centre_eV": -1.57, "lower_mark_eV": -3.9, "upper_mark_eV": -0.6}, "Si 3p": {"electrons_per_atom": 2.1, "centre_eV": null, "lower_mark_eV": null, "upper_mark_eV": -4.2}, "S 3p": {"electrons_per_atom": 4.6, "centre_eV": -3.6, "lower_mark_eV": -5.7, "upper_mark_eV": -2.0}}, "states_at_the_fermi_level_per_eV_per_atom": 0.39, "mean_states_per_eV_per_atom_in_ranges_from_the_fermi_level": {"−1.5 to 0 eV": 0.63, "−0.3 to 0 eV": 0.67, "0 to 0.3 eV": 0.2, "0 to 1.5 eV": 1.28}, "shares_at_the_fermi_level_percent": {"Ce 4f": 65, "Ni 3d": 19, "S 3p": 8, "Ce 5d": 6, "the rest": 2}, "states_at_the_fermi_level_per_eV_per_atom_of_its_element": {"Ce 5d": 0.091, "Ce 4f": 1.02, "Ni 3d": 0.88, "Si 3p": 0.006, "S 3p": 0.054}}, "structure": {"cell": {"a": 10.206, "c": 5.761}, "sites": [["Ce", "6c", 0.1228, 0.3542, 0], ["Ni", "2a", 0, 0, 0.4806], ["Si", "2b", "1/3", "2/3", 0.5867], ["S", "2b", "1/3", "2/3", 0.2229], ["S", "6c", 0.0844, 0.2453, 0.4875], ["S", "6c", 0.1131, 0.5884, 0.7276]], "relaxed_in": "r²SCAN", "starting_structure": "a guess, made by putting other elements into another crystal's structure, and relaxing or resizing it with learned potentials"}, "ground_state": {"method": "r²SCAN", "program": "our DFT code", "energy_above_hull_meV_per_atom": 8, "magnetic_order": "ferrimagnetic", "kind_of_order_is_decided_in_this_method": false}, "notes_on_the_results": {"notes": ["Part of Ce 5d lies far down, among the s bands, which pull its lower mark down to −12.4 eV, and can pull its centre too, which comes out at −4.48 eV, so neither is given as a value.", "Part of Si 3p lies far down, among the s bands, which pull its lower mark down to −13.7 eV, and can pull its centre too, which comes out at −8.08 eV, so neither is given as a value.", "Within 1.5 eV of the Fermi level the density of states, per eV and atom and averaged over about 0.1 eV, is highest (5.34) at the upper end of that range. Within 1.5 eV of the Fermi level it is lowest (0.034) at +0.30 eV.", "The remaining notes are on the crystal's structure and ground state.", "The magnetic order is undecided, since a search that included doubled cells couldn't be completed, and an order in one may lie lower. Within the cell too, the lowest states are too close to rank with confidence.", "A distortion to a lower symmetry shifts atoms by up to 0.01 Å, which is averaged out in the structure that is given."]}, "run_times": {"this_property": ["Our DFT code, r²SCAN single point with density of states, with its SCF unconverged (24 atoms, 96 k-points, 768-point k-mesh for the density of states, spin-polarised): 14 min on 16 vCPUs (Intel Xeon).", "Our DFT code, r²SCAN single point with density of states (24 atoms, 96 k-points, 768-point k-mesh for the density of states, spin-polarised): 31 min on 32 vCPUs (Intel Xeon).", "Together these used 20 vCPU-hours."]}}